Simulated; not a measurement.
{"formula": "Ca2Te3O8", "space_group": "C2/c", "property": "Bader charges", "method": {"name": "r²SCAN, with Bader's analysis of the density", "program": "our DFT code", "known_error": "In our tests on over 100 crystals, our DFT code's and VASP's mean charges of an element differed by 0.01 e in the median, and by about 0.3 e at most, in perchlorates, where our DFT code's match a calculation with all the electrons."}, "notes": ["A Bader charge is not an oxidation state: in a salt it's usually smaller, and in an alloy it also counts how the atoms share the space.", "Our own script averages the atoms' charges, and gives any maximum of the density on a bond between two like atoms of a non-metal or metalloid to those atoms.", "The values leave out spin–orbit coupling.", "The remaining notes are on the crystal's structure and ground state.", "The gap in r²SCAN is typically 20 to 30% too narrow, by our tests."], "caution": "The crystal's structure or ground state is in some doubt; see the notes after the results.", "structure": {"cell": {"a": 13.518, "b": 5.774, "c": 12.435, "beta": 96.18}, "sites": [["Ca", "8f", 0.2272, 0.1898, 0.3534], ["Te", "4e", 0, 0.8813, 0.25], ["Te", "8f", 0.1417, 0.1729, 0.0648], ["O", "8f", 0.0666, 0.0786, 0.3509], ["O", "8f", 0.1199, 0.0971, 0.6522], ["O", "8f", 0.1973, 0.3447, 0.1825], ["O", "8f", 0.244, 0.4835, 0.974]], "relaxed_in": "r²SCAN", "starting_structure": "a guess, made by putting other elements into another crystal's structure, and relaxing or resizing it with learned potentials"}, "values": {"mean_charges_e": {"Ca": 1.63, "Te": 2.34, "O": -1.29}, "mean_basin_volumes_Å3": {"Ca": 12.2, "Te": 22.0, "O": 17.2}}, "ground_state": {"method": "r²SCAN", "program": "our DFT code", "energy_above_hull_meV_per_atom": 16, "magnetic_order": "none"}, "notes_on_the_results": {"notes": ["The basins leave out 5% of the cell, where the density is under 0.001 electrons per bohr³.", "The remaining notes are on the crystal's structure and ground state.", "Another structure of this formula, one built by analogy with a form of Pb₂Te₃O₈, in space group Cmcm, lies 12 meV per atom below the crystal."]}, "run_times": {"this_property": ["Our DFT code, r²SCAN single point with Bader charges (26 atoms, 96 k-points): 17 s on 16 vCPUs (AMD EPYC)."]}}